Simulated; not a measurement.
{"property": "local vibrational modes of a defect", "host": "4H-SiC", "formula": "SiC", "defect": "Mg on a site of Si paired with Ti on a site of Si", "symbol": "Mg_Si–Ti_Si", "charge": "-2", "space_group_of_the_host": "P6_3mc", "series": ["Local modes of Mg on a site of Si paired with another defect, in 4H-SiC", "Local modes of Mg_Si–Ti_Si in 4H-SiC, by charge", "Local modes of Mg_Si–Ti_Si(-2) across hosts"], "method": "Every value is calculated by DFT, and not measured, in the plane-wave PAW program VASP 6.6.1, and is in the meta-GGA r²SCAN unless it's under another method's name. The cell has 96 sites, on the lattice of r²SCAN in our DFT code, with one mean-value k-point, a cutoff of 500 eV and the PAW files C_GW_new, Mg, Si and Ti_sv_GW. Its charge has a uniform background, and its forces no correction for that. Each run began with a rough one in PBEsol, from neutral atoms, whose mismatch in charge can set off a BRMIX warning there. The form and spin that it starts from were the lowest at this charge in HSE06, in a search of many sites, shapes and spins in our DFT code, on an earlier build, in which this charge is stable for some Fermi levels. That leaves out states whose carrier spreads into the host's bands. Such a search misses a lower form in about 4% of cases. r²SCAN relaxed that start, and moved the light atom (Mg#1) by ±0.02 Å along three axes. The other force constants began as the perfect supercell's in r²SCAN, with guessed springs for new bonds. Those that a local mode needs were then calculated, by further moves along it, until at least 95% of it lay along calculated moves. That analysis is by our own code. To compare methods, the screened hybrid HSE06 and the GGAs PBEsol and RPBE were each set to relax the defect in that cell, and to move it there along the highest of those modes, up to three (only the highest of a degenerate set), allowing for a small change in their shape. All keep that one lattice. Each method's own would change its values. There is no dispersion term, spin–orbit coupling, temperature or zero-point expansion of the lattice.", "lab_check": "For modes of heavier atoms, r²SCAN passed a check against 45 measured lines in semiconductors, with none in an oxide. It found no mode for one. Its harmonic values of the rest were 2.0% off on average and 9% at worst, and its changes between defects in one host were 8% off, with the right sign in 269 of the 270 that were over 3%. HSE06 was about 2% off, and PBEsol and RPBE 3 to 4% too low. Over both H and heavier atoms, 45 isotope shifts were 4.6% off. Most of the measured lines were read in abstracts, reviews and tables, and no mode in a gap of the host's bands was among them.", "known_error": "In 95 defects in oxides, nitrides and other crystals with wide gaps, a cell of about twice this size changed local modes by 0.5% on average and 2.6% at most, but for one that relaxed otherwise. A 2×2×2 k-mesh changed those of about 120 defects by 0.2% on average and 3% at most. Harder PAW files at 950 eV changed 115 defects' modes by 0.5% on average and 7% at most. Moving every atom changed three defects' by at most 0.2%. A mode near a band's edge can count as local in one cell and not in another, and one can be missed if it's weakly localised, above all in a gap, or if it lies mostly on a displaced neighbour. Under 1,000 cm⁻¹ HSE06's values, which come from its forces, are now and then rough. ", "definitions": "A local mode here lies outside the perfect crystal's phonon bands (over 1% above their top, or in a gap and 2.5% clear of them), and has at least 30% of its kinetic energy on the light atoms and their neighbours. The defect's other atoms may have modes of their own, which are given apart, and only where they were calculated and lie over 2% above the bands. The point group is that of the atoms within about 3 Å of the defect, to 0.05 Å. Modes that it makes degenerate are given as one, at their mean, since the cell's shape and its k-points can split them, and can lower the point group too. Wavenumbers are harmonic unless they're called anharmonic, and are for each element's commonest isotope. Whether a mode shows in infrared absorption or Raman scattering isn't calculated. A light atom's force constants and own wavenumbers are with every other atom held, along its three principal axes, and aren't lines of a spectrum. Its quartiles are those of the wavenumbers among which its kinetic energy along that axis is shared once all atoms move. Inside the host's bands these are rough, since they rest mostly on the perfect crystal's force constants, and are no sharp lines. A small v is a vacancy.", "structure_in_r²SCAN": {"shape": "One Mg lies on a 4-fold site of Si, with 4 C at 2.07 to 2.09 Å. One Ti lies on a 4-fold site of Si, with 4 C at 1.90 to 2.04 Å. Those two atoms are 3.09 Å apart.", "point_group": "C1", "atoms_Å": {"Mg#1": "0.000 0.000 0.000", "C#2": "1.710 0.962 -0.671", "C#3": "-1.707 0.970 -0.674", "C#4": "0.088 -1.956 -0.711", "C#5": "0.006 -0.016 2.090", "Ti#6": "-1.536 -2.678 -0.027", "C#7": "-3.193 -1.709 -0.663", "C#8": "-1.526 -2.678 2.014"}, "largest_force_left_eV/Å": 0.007}, "electrons_in_r²SCAN": {"net_spin_μB": 0, "least_gap_within_one_spin_at_the_k_point_eV": 2.58, "energies_of_other_net_spins_above_it_unrelaxed_eV": {"2 μB": 2.64}}, "top_of_the_host's_phonon_bands_in_r²SCAN": "956 cm⁻¹, from the force constants of a perfect cell of 160 sites. Those lack the long-range field of the longest longitudinal optical waves, which may lie higher, or in a gap. Without that field a gap among the optical bands can also close, and a mode in it then isn't listed.", "local_modes": [{"r²SCAN_wavenumber_cm⁻¹": 970, "degeneracy": 1, "lies": "1% above the host's phonon bands, but so near them that the longest longitudinal optical waves, which the cell lacks, may reach it", "motion": "It's mostly a motion of other atoms, with under a tenth of its kinetic energy on Mg#1.", "shares_of_its_kinetic_energy": {"C#2": 0.37, "C#3": 0.15, "C#4": 0.05, "C#5": 0.03}, "moves_for_a_longest_of_1": {"C#2": "0.57 -0.81 0.16", "C#3": "-0.40 -0.49 0.14", "C#4": "0.28 -0.08 0.24", "C#5": "0.11 -0.27 0.00", "C#8": "0.05 0.05 -0.01"}, "isotopes_in_r²SCAN": [{"change": "¹³C in place of ¹²C at C#2", "no_value": "It then mixes with other modes, or no longer counts as local."}], "by_method_cm⁻¹": {"r²SCAN": 970, "HSE06": 975, "PBEsol": 952, "RPBE": 958}, "methods'_range_as_%_of_their_mean": 2.4}, {"r²SCAN_wavenumber_cm⁻¹": 706, "degeneracy": 1, "lies": "in the gap between the host's phonon bands, from 627 to 740 cm⁻¹", "motion": "It's mostly a motion of other atoms, with under a tenth of its kinetic energy on Mg#1.", "shares_of_its_kinetic_energy": {"C#2": 0.19, "C#8": 0.16, "C#5": 0.09, "C#3": 0.09}, "moves_for_a_longest_of_1": {"Mg#1": "-0.07 -0.10 0.02", "C#2": "0.80 0.46 -0.39", "C#3": "-0.53 0.33 -0.26", "C#4": "0.01 -0.30 -0.09", "C#5": "0.00 0.03 0.67", "Ti#6": "0.04 0.06 0.12", "C#7": "0.01 0.15 0.03", "C#8": "0.08 0.01 -0.90"}, "changes_of_bonds_with_those_moves": {"Mg#1–C#2": 1.11, "Mg#1–C#3": 0.67, "Mg#1–C#4": 0.23, "Mg#1–C#5": 0.65}, "by_method_cm⁻¹": {"r²SCAN": 706, "HSE06": 706, "PBEsol": 690, "RPBE": 697}, "methods'_range_as_%_of_their_mean": 2.3}, {"r²SCAN_wavenumber_cm⁻¹": 704, "degeneracy": 1, "lies": "in the gap between the host's phonon bands, from 627 to 740 cm⁻¹", "motion": "It's mostly a motion of other atoms, with under a tenth of its kinetic energy on Mg#1.", "shares_of_its_kinetic_energy": {"C#2": 0.27, "C#3": 0.16, "C#5": 0.15, "Mg#1": 0.08, "C#7": 0.03}, "moves_for_a_longest_of_1": {"Mg#1": "-0.34 -0.05 0.16", "C#2": "0.79 0.45 -0.41", "C#3": "0.61 -0.35 0.30", "C#4": "0.02 0.09 0.03", "C#5": "0.01 0.00 -0.74", "Ti#6": "0.03 -0.04 0.04", "C#7": "-0.30 0.11 -0.13", "C#8": "-0.03 -0.07 -0.10"}, "changes_of_bonds_with_those_moves": {"Mg#1–C#2": 1.35, "Mg#1–C#3": -0.97, "Mg#1–C#5": -0.9}, "isotopes_in_r²SCAN": [{"change": "²⁶Mg in place of ²⁴Mg at Mg#1", "wavenumber_cm⁻¹": 702, "shift_cm⁻¹": -2.1}], "by_method_cm⁻¹": {"r²SCAN": 704, "HSE06": 703, "PBEsol": 689, "RPBE": 695}, "methods'_range_as_%_of_their_mean": 2.3}, {"r²SCAN_wavenumber_cm⁻¹": 699, "degeneracy": 1, "lies": "in the gap between the host's phonon bands, from 627 to 740 cm⁻¹", "motion": "It's mostly a motion of other atoms, with under a tenth of its kinetic energy on Mg#1.", "shares_of_its_kinetic_energy": {"C#3": 0.29, "C#5": 0.16, "C#7": 0.07, "C#8": 0.06, "Mg#1": 0.06, "C#2": 0.04}, "moves_for_a_longest_of_1": {"Mg#1": "0.13 -0.17 0.24", "C#2": "0.26 0.18 -0.13", "C#3": "-0.78 0.49 -0.39", "C#4": "0.01 0.15 0.02", "C#5": "-0.01 -0.01 -0.74", "Ti#6": "-0.08 0.02 -0.09", "C#7": "0.46 -0.14 0.13", "C#8": "-0.07 -0.02 0.46"}, "changes_of_bonds_with_those_moves": {"Mg#1–C#2": 0.39, "Mg#1–C#3": 1.26, "Mg#1–C#4": -0.23, "Mg#1–C#5": -0.98}, "isotopes_in_r²SCAN": [{"change": "²⁶Mg in place of ²⁴Mg at Mg#1", "wavenumber_cm⁻¹": 697, "shift_cm⁻¹": -1.6}]}, {"r²SCAN_wavenumber_cm⁻¹": 679, "degeneracy": 1, "lies": "in the gap between the host's phonon bands, from 627 to 740 cm⁻¹", "motion": "It's mostly a motion of other atoms, with under a tenth of its kinetic energy on Mg#1.", "shares_of_its_kinetic_energy": {"C#4": 0.6, "Mg#1": 0.07, "Ti#6": 0.05, "C#5": 0.02}, "moves_for_a_longest_of_1": {"Mg#1": "0.01 0.21 0.10", "C#2": "-0.07 -0.07 0.03", "C#4": "-0.18 -0.95 -0.25", "C#5": "0.00 -0.01 -0.20", "Ti#6": "0.12 0.07 -0.05", "C#7": "-0.03 0.04 -0.02", "C#8": "0.02 -0.01 0.11"}, "changes_of_bonds_with_those_moves": {"Mg#1–C#2": -0.17, "Mg#1–C#4": 1.21, "Mg#1–C#5": -0.3}, "isotopes_in_r²SCAN": [{"change": "²⁶Mg in place of ²⁴Mg at Mg#1", "wavenumber_cm⁻¹": 678, "shift_cm⁻¹": -1.7}, {"change": "¹³C in place of ¹²C at C#4", "wavenumber_cm⁻¹": 663, "shift_cm⁻¹": -16.3}]}], "light_atoms_in_r²SCAN": [{"atom": "Mg#1", "neighbours_Å": {"C#2": 2.073, "C#3": 2.076, "C#4": 2.084, "C#5": 2.09}, "principal_axes": [{"axis": "-0.99 -0.12 0.02", "force_constant_eV/Å²": 14.9, "own_wavenumber_cm⁻¹": 411, "quartiles_cm⁻¹": [260, 330, 470]}, {"axis": "-0.12 0.97 -0.19", "force_constant_eV/Å²": 14.3, "own_wavenumber_cm⁻¹": 402, "quartiles_cm⁻¹": [260, 340, 470]}, {"axis": "-0.01 0.19 0.98", "force_constant_eV/Å²": 13.2, "own_wavenumber_cm⁻¹": 387, "quartiles_cm⁻¹": [230, 300, 410]}]}], "bonds_by_method_Å": {"mean from Mg#1 to C#2, C#3, C#4 and C#5": {"r²SCAN": 2.081, "HSE06": 2.085, "PBEsol": 2.083, "RPBE": 2.081}}, "host_crystal": {"primitive_cell_Å": ["3.0779 0.0000 0.0000", "-1.5390 2.6655 0.0000", "0.0000 0.0000 10.0772"], "supercell_matrices": {"96 sites": [[4, 2, 0], [-2, 2, 0], [1, 2, 1]]}}, "run_times": ["r²SCAN relaxation, force constants and local modes, in VASP, in the small cell (96 atoms): 6,462 s on 16 vCPUs (Intel Xeon).", "HSE06 relaxation and displacements, in VASP, in the small cell (96 atoms): 1,557 s on 32 vCPUs (AMD EPYC).", "PBEsol relaxation and displacements, in VASP, in the small cell (96 atoms): 321 s on 16 vCPUs (AMD EPYC).", "RPBE relaxation and displacements, in VASP, in the small cell (96 atoms): 323 s on 16 vCPUs (AMD EPYC).", "r²SCAN single point at another spin, in VASP, in the small cell (96 atoms): 292 s on 16 vCPUs (AMD EPYC)."]}